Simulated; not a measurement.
{"material": "amorphous Si₅₂Al₄₈ oxynitride with 22% N", "family": "silicate, aluminate and oxynitride glasses", "design": {"Al": 48, "Mg": 0, "Sr": 0, "La": 0, "Y": 0, "Sc": 0, "Ta": 0, "Ti": 0, "nitrogen": 22}, "nominal_atomic_percent": {"Si": 20.11, "Al": 18.56, "O": 47.83, "N": 13.49}, "method": "One small cell of this glass, which a learned potential quenched from the melt. r²SCAN in the DFT code relaxed the atoms without spin, in a cell whose volume the potential had set, and HSE06 was run on the result. A gap lies between a cell's highest filled and lowest empty levels at Γ, so tail and defect states count. The formation energy is from the elements' crystals and O₂ and N₂ molecules, with no correction. The quench is many orders of magnitude faster than any real melt's, and the glass has no hydrogen or pores, so a deposited film may be denser or lighter. This composition may crystallise, unmix or lose nitrogen when it is really melted.", "check_against_measurements": "None of these values has been checked against measurements.", "atoms_in_the_cell": {"Al": 14, "N": 10, "O": 38, "Si": 16}, "shows_crystalline_order": false, "formation_energy_ev_per_atom": -2.528, "r2scan_gap_ev": 3.748, "hse06_gap_ev": 4.677, "relaxation": {"converged": true, "steps": 6, "energy_change_ev": -0.105, "largest_force_left_ev_per_angstrom": 0.03}, "structure_from_the_learned_potential": {"cubic_cell_side_angstrom": 9.899, "positions_angstrom": {"Al": [[5.139, 1.301, 7.06], [0.433, 3.877, 7.829], [2.377, 6.009, 2.917], [2.029, 7.678, 5.229], [9.356, 7.102, 3.097], [4.597, 2.099, 4.257], [6.803, 4.373, 4.083], [1.994, 0.735, 4.331], [4.094, 9.216, 9.061], [1.289, 8.916, 9.253], [3.368, 6.968, 7.969], [6.391, 2.407, 1.552], [4.428, 8.91, 5.786], [9.196, 1.792, 0.209]], "N": [[6.907, 4.036, 7.74], [1.307, 7.492, 3.429], [9.427, 8.384, 1.739], [2.821, 2.35, 4.539], [2.19, 0.271, 2.547], [9.853, 0.213, 9.56], [5.155, 9.413, 7.573], [9.311, 5.362, 7.602], [7.239, 8.616, 9.388], [0.075, 3.257, 1.09]], "O": [[0.697, 7.474, 6.324], [0.396, 0.837, 5.025], [9.806, 7.735, 8.894], [4.073, 2.307, 7.934], [6.837, 1.273, 7.919], [8.003, 4.686, 5.302], [8.257, 2.207, 6.036], [4.858, 1.673, 2.489], [6.953, 6.632, 6.607], [4.088, 0.396, 0.447], [2.167, 5.059, 1.464], [6.297, 5.85, 3.42], [9.627, 3.017, 3.779], [8.331, 7.595, 4.393], [0.777, 3.255, 6.118], [5.742, 3.429, 0.319], [1.907, 3.64, 8.934], [9.226, 5.425, 2.627], [5.585, 3.383, 4.708], [7.575, 9.066, 6.508], [3.611, 7.269, 6.231], [2.649, 8.753, 8.207], [1.868, 6.152, 8.268], [7.644, 1.459, 0.882], [4.385, 4.925, 8.593], [2.067, 8.235, 0.771], [5.965, 7.795, 1.76], [6.591, 5.917, 9.733], [2.959, 4.266, 6.611], [9.153, 2.641, 8.426], [2.78, 2.536, 1.138], [2.057, 5.047, 4.354], [5.77, 8.109, 4.64], [5.031, 0.792, 5.387], [7.461, 3.496, 2.596], [3.877, 6.884, 3.129], [4.636, 7.522, 9.321], [2.797, 9.296, 5.152]], "Si": [[8.9, 8.777, 0.157], [5.959, 4.545, 9.112], [7.773, 2.577, 7.536], [9.633, 2.268, 5.187], [3.382, 3.734, 8.052], [0.437, 6.695, 7.699], [1.707, 3.676, 0.826], [7.251, 7.813, 5.496], [6.828, 9.421, 7.907], [5.436, 7.136, 3.181], [3.398, 1.147, 1.675], [6.125, 7.432, 0.175], [2.25, 3.736, 5.243], [1.297, 8.695, 2.132], [7.813, 5.24, 6.788], [9.126, 3.842, 2.467]]}}, "structure_relaxed_by_dft": {"cubic_cell_side_angstrom": 9.899, "positions_angstrom": {"Al": [[5.123, 1.3, 7.061], [0.429, 3.859, 7.824], [2.368, 6.011, 2.918], [2.02, 7.685, 5.213], [9.367, 7.111, 3.081], [4.599, 2.114, 4.274], [6.81, 4.346, 4.11], [1.99, 0.747, 4.318], [4.057, 9.232, 9.088], [1.277, 8.934, 9.22], [3.365, 7.0, 7.959], [6.386, 2.389, 1.557], [4.416, 8.908, 5.778], [9.183, 1.785, 0.234]], "N": [[6.914, 4.037, 7.725], [1.317, 7.504, 3.413], [9.447, 8.383, 1.717], [2.826, 2.353, 4.551], [2.184, 0.279, 2.538], [9.845, 0.221, 9.55], [5.129, 9.413, 7.582], [9.337, 5.356, 7.592], [7.234, 8.6, 9.393], [0.07, 3.239, 1.108]], "O": [[0.716, 7.471, 6.337], [0.387, 0.813, 5.009], [9.809, 7.741, 8.885], [4.071, 2.33, 7.925], [6.821, 1.272, 7.917], [8.037, 4.677, 5.293], [8.26, 2.187, 6.035], [4.854, 1.697, 2.508], [7.002, 6.635, 6.598], [4.117, 0.441, 0.443], [2.156, 5.073, 1.456], [6.32, 5.83, 3.444], [9.649, 3.004, 3.775], [8.352, 7.618, 4.391], [0.774, 3.235, 6.114], [5.764, 3.429, 0.319], [1.896, 3.638, 8.932], [9.231, 5.421, 2.651], [5.592, 3.377, 4.767], [7.562, 9.07, 6.516], [3.615, 7.272, 6.227], [2.642, 8.784, 8.177], [1.884, 6.175, 8.296], [7.622, 1.441, 0.866], [4.392, 4.92, 8.587], [2.085, 8.287, 0.732], [5.966, 7.756, 1.767], [6.576, 5.914, 9.719], [2.93, 4.284, 6.61], [9.138, 2.637, 8.428], [2.786, 2.553, 1.143], [2.043, 5.044, 4.353], [5.773, 8.097, 4.647], [5.018, 0.788, 5.395], [7.455, 3.47, 2.617], [3.891, 6.857, 3.139], [4.619, 7.534, 9.332], [2.798, 9.294, 5.133]], "Si": [[8.899, 8.788, 0.157], [5.96, 4.534, 9.107], [7.771, 2.564, 7.527], [9.636, 2.244, 5.18], [3.372, 3.754, 8.045], [0.454, 6.692, 7.711], [1.69, 3.682, 0.846], [7.268, 7.824, 5.487], [6.803, 9.403, 7.915], [5.448, 7.098, 3.199], [3.397, 1.154, 1.688], [6.105, 7.424, 0.181], [2.236, 3.734, 5.236], [1.323, 8.699, 2.104], [7.84, 5.237, 6.77], [9.113, 3.844, 2.479]]}}, "run_times": ["a learned potential's quench at 7 K/ps in LAMMPS, 4 melts to a run, 4 runs (398 to 401 atoms): 3,716 to 3,950 s each on 4 vCPUs (AMD EPYC).", "a learned potential's quench of 6 small cells in LAMMPS (80 atoms): 236 s on 4 vCPUs (AMD EPYC).", "r²SCAN relaxation, 6 runs (78 to 83 atoms): 14 to 52 s each on 16 vCPUs (AMD EPYC, Intel Xeon).", "r²SCAN single point, 6 runs (78 to 83 atoms): 5 to 7 s each on 16 vCPUs (AMD EPYC).", "HSE06 single point, 6 runs (78 to 83 atoms): 10 to 15 s each on 16 vCPUs (AMD EPYC)."]}